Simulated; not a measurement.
{"formula": "ZrNiGe", "space_group": "F-43m", "property": "lattice thermal conductivity", "of": {"temperature_K": 600}, "method": {"name": "the phonons' Boltzmann equation with three-phonon, four-phonon and isotope scattering, and wave-like tunnelling between branches, on forces from r²SCAN", "program": "The DFT code, phono3py 4.13 and FourPhonon 1.3, with our own scripts for the force constants", "known_error": "In our test of r²SCAN near 300 K on 44 crystals that are bonded in three dimensions, it lay typically 13% above single crystals' measured values and 50% above polycrystals', and one in ten was off by a factor of 2."}, "notes": ["The conductivity is a mean over directions, for the perfect lattice as it is at 0 K, whether or not that survives to this temperature.", "The force constants were fitted to the forces in 78 randomly displaced supercells, with Born charges found by perturbation theory with r²SCAN.", "The strongest bonds set the cubic forces' share, which says little of a loosely held atom.", "The carriers' medians are weighted by the heat that each mode carries, and that of the free path needn't be the product of the other two. These medians follow whichever modes still carry the heat, so more scattering can raise them.", "Branches are counted from the lowest at each wavevector.", "The phonons' mesh has 4,913 wavevectors, and a listed mode's share of the heat is that of all its equivalent wavevectors together. The modes nearest Γ also stand for the longer waves that the mesh misses, so their shares, and those of the lowest frequencies, depend on the mesh.", "Tunnelling between branches is in the conductivity, and is left out of the shares of the heat and of the medians.", "The grains' walls are taken to scatter every phonon.", "The crystal is taken as perfectly ordered, and any mixing of its elements on one kind of site, as in a solid solution, would usually lower the conductivity, and greatly if their masses differ widely.", "Wavevectors q are in the reciprocal axes of the conventional cell.", "The remaining notes are on the crystal's structure and ground state.", "In an intermetallic compound, boride, carbide or silicide of a transition metal, the gap in r²SCAN can be too wide as well as too narrow."], "structure": {"cell": {"a": 5.856}, "sites": [["Zr", "4a", 0, 0, 0], ["Ni", "4c", 0.25, 0.25, 0.25], ["Ge", "4b", 0.5, 0.5, 0.5]], "relaxed_in": "r²SCAN", "starting_structure": "a guess, made by putting other elements into another crystal's structure, and relaxing or resizing it with learned potentials"}, "values": {"conductivity_W_per_m_K": 10, "isotopically_pure_conductivity_W_per_m_K": 11, "conductivity_in_100_nm_grains_W_per_m_K": 7.6, "frequency_below_which_heat_is_carried_in_100_nm_grains_cm-1": {"50%": 131, "90%": 207}, "percent_of_heat_by_the_lowest_three_branches_in_100_nm_grains": 78, "lattice_thermal_diffusivity_mm2_per_s": 4.1, "isochoric_heat_capacity_MJ_per_m3_K": 2.43, "heat_carriers": {"median_free_path_nm": 21, "median_speed_km_per_s": 3.1, "median_lifetime_ps": 6.2, "percent_of_heat_capacity_that_carries_half_the_heat": 3.5}, "frequency_below_which_heat_is_carried_cm-1": {"50%": 116, "90%": 200}, "percent_of_heat_by_frequency_cm-1": {"0 to 25": 5, "25 to 50": 12, "50 to 75": 11, "75 to 100": 14, "100 to 125": 12, "125 to 150": 11, "150 to 175": 15, "175 to 200": 9, "200 to 225": 8, "over 225": 3}, "percent_of_heat_by_branch": {"1": 18, "2": 21, "3": 43, "4": 5, "5": 4, "6": 7, "7 to 9": 2}, "modes_that_carry_the_most_heat": [{"branch": 3, "at": "q = (1/17, 1/17, 1/17)", "equivalent_wavevectors": 8, "frequency_cm-1": 35, "speed_km_per_s": 6.0, "lifetime_ps": 48, "percent_of_heat": 4.2}, {"branch": 3, "at": "q = (3/17, 1/17, 1/17)", "equivalent_wavevectors": 24, "frequency_cm-1": 66, "speed_km_per_s": 5.7, "lifetime_ps": 13, "percent_of_heat": 2.2}, {"branch": 3, "at": "q = (2/17, 0, 0)", "equivalent_wavevectors": 6, "frequency_cm-1": 40, "speed_km_per_s": 5.9, "lifetime_ps": 29, "percent_of_heat": 1.7}, {"branch": 2, "at": "q = (1/17, 1/17, 1/17)", "equivalent_wavevectors": 8, "frequency_cm-1": 20, "speed_km_per_s": 3.4, "lifetime_ps": 55, "percent_of_heat": 1.6}, {"branch": 1, "at": "q = (1/17, 1/17, 1/17)", "equivalent_wavevectors": 8, "frequency_cm-1": 20, "speed_km_per_s": 3.4, "lifetime_ps": 55, "percent_of_heat": 1.6}, {"branch": 3, "at": "q = (2/17, 2/17, 0)", "equivalent_wavevectors": 12, "frequency_cm-1": 56, "speed_km_per_s": 5.8, "lifetime_ps": 16, "percent_of_heat": 1.5}, {"branch": 3, "at": "q = (3/17, 3/17, 1/17)", "equivalent_wavevectors": 24, "frequency_cm-1": 86, "speed_km_per_s": 5.5, "lifetime_ps": 9.7, "percent_of_heat": 1.4}, {"branch": 3, "at": "q = (4/17, 2/17, 0)", "equivalent_wavevectors": 24, "frequency_cm-1": 88, "speed_km_per_s": 5.5, "lifetime_ps": 9.6, "percent_of_heat": 1.4}], "heat_capacity_weighted_anharmonic_linewidth_percent_of_frequency": 0.98, "cubic_forces_at_classical_thermal_displacements_percent_of_harmonic": 17, "four_phonon_percent_of_heat_carrying_phonons_scattering": 12, "tunnelling_percent_of_conductivity": 1}, "ground_state": {"method": "r²SCAN", "program": "dft", "energy_above_hull_meV_per_atom": 0, "magnetic_order": "none"}, "notes_on_the_results": {"notes": ["The conductivity would be 17% higher without four-phonon scattering, and 5% lower in the relaxation-time approximation.", "Our own correction for the longest sound waves, which phono3py's mesh samples poorly, gives 6% of the conductivity.", "By the fitted force constants, the lowest optical mode at Γ is 215 cm⁻¹, with 67% of its kinetic energy on Ge, 17% on Zr and 16% on Ni; and the lowest mode of the waves that double the cell, at L, is 129 cm⁻¹, moving the atoms mostly across the wavevector, with 46% of its kinetic energy on Zr, 41% on Ni and 13% on Ge. A mode can be low because its atoms are heavy, so these shares needn't show which atom is held most loosely.", "A separate calculation of its harmonic spectrum, by frozen waves, found no imaginary mode at its own wavevectors."]}, "run_times": {"this_property": ["Drawing of randomly displaced supercells: 1 s on 4 vCPUs (AMD EPYC).", "r²SCAN single point, 78 runs: from 12 s (18 atoms, 3×3×3 k-mesh) to 38 s (30 atoms, 18 k-points) on 4 vCPUs, summing to 30 min.", "r²SCAN single point, 4 runs (30 atoms): from 17 s (36 k-points) to 27 s (48 k-points) on 16 vCPUs (AMD EPYC), summing to 83 s.", "r²SCAN DFPT permittivity and Born charges with their ground state (3 atoms, 432 k-points, further k-points of its own for the field's response): 10 s on 4 vCPUs (AMD EPYC).", "phono3py and FourPhonon, phonon Boltzmann transport with three-phonon scattering and randomly sampled four-phonon processes, after a fit of force constants to given forces (3 atoms, 4,913 three-phonon q-points): 84 s on 16 vCPUs (AMD EPYC).", "Together these used 2.8 vCPU-hours."]}}